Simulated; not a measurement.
{"film": "amorphous Ga–Zn oxide (Ga:Zn = 1:2)", "defect": "an added H₂ molecule", "series": "H₂ molecules in amorphous Ga–Zn oxide (Ga:Zn = 1:2), from site to site", "method": "Plane-wave PAW DFT in our DFT code, at the one k-point (¼, ¼, ¼) and at the film's own fixed lattice. r²SCAN found the structures, with the middle of a smooth cutoff at 330 eV in the searches and then at 540 eV. HSE06, DD-PBE0 and HISS are single points at those structures, at 510 eV. DD-PBE0 has 1/ε∞ = 0.302 of exact exchange, by the film's calculated ε∞, and HISS is a double range-separated hybrid. An even number of electrons was relaxed without spin, and then tested for a lower magnetic state in r²SCAN, but in the hybrids only at saddles with a narrow gap. \"HSE06, relaxed\" is no single point, but has each structure converged again in HSE06. At each charge DFT relaxed starting structures about the site, and for a full shell that stayed there a learned potential proposed more. The lowest form at the site was taken, which needn't be the lowest in the cell. Where hops were searched, it then settled, step by step, into any lower minimum that it reaches with its electrons kept, either over less than 0.2 eV or, if that minimum is no hop away, by a way no higher than its lowest hop. Values are for the settled form unless they say otherwise. Only intact H₂ was searched, and a split pair may lie lower. Its turning is treated as a harmonic vibration, which is crude in a wide void. A hop moves an O or H by over 1.5 Å to another site, or changes what an H is bonded to. It keeps any trapped electrons at every minimum and saddle on its way, and in r²SCAN has a barrier back of at least 0.15 eV. Its barrier is r²SCAN's highest saddle over the start, with no zero-point energy or correction for images. Where it has several, those within 0.1 eV of that one were tested too, and some lower ones, as where its prefactor is large. Its rate adds the waiting time over any of them that lengthens the wait by a quarter or more in some method. An untested one may still be the slowest. A rate is along that one way, and counts no time in any minimum but the start. A hop's end may fall further. A single hop may be undone, so these aren't the activation energies of diffusion. Climbing-image nudged elastic bands (NEBs) ran towards the likeliest neighbouring minima. A saddle was sought at each hump, and any that converged was relaxed down both sides, until saddles, or NEBs with no hump, joined the two ends, or a few rounds had run. The lowest hops found are given, with each sort of end in turn. Rates are from harmonic transition-state theory with quantum modes and no thermal expansion, times Skodje and Truhlar's tunnelling factor for a parabolic barrier. A prefactor is one saddle's rate divided by exp(−barrier/kT), so it includes the zero-point energy, which the barrier leaves out. Every method's rate has r²SCAN's prefactor, in which any other mode within 15 cm⁻¹ of zero counts as 15. The modes are the whole cell's, at the lower cutoff. Structures and charges are r²SCAN's. In, Ga and Zn count as bonded to O within 2.65, 2.35 and 2.5 Å, and to H within 2.45, 2.2 and 2.25. A bond to O is broken or made if it passes that by 0.15 Å on both sides. Coordinates are in Å from the O, the vacant site, the H or the middle of two H.", "film's_making": "The film is modelled by 7 cubic, periodic and stoichiometric cells of 156 atoms, with no surface and no hydrogen of their own. A learned potential cooled each from a melt, at 30 K/ps from 1,900 to 700 K, at no pressure. Most compositions were cooled more slowly, but those like this one then tend to crystallise. 1 more of this film's cells was dropped for beginning to crystallise. r²SCAN relaxed the cells to zero pressure, though a cube keeps a shear stress of about 1 GPa, and aged them: it put a vacancy (neutral, and +2) or a proton at each O, or a hydride beside each metal atom, relaxed, undid that and relaxed again, and kept any form that was over 0.04 eV lower with no O–O or metal–metal bond. A wider search can still find lower ones. A sputtered or ALD film isn't made so, and its structure may differ.", "known_errors": "At 34 sites r²SCAN's search was repeated with twice the effort and another seed. Of their 50 lowest barriers, 37 stayed within 0.05 eV. The rest moved by a median of 24%, and three several-fold, mostly as the defect began in another form. At the full cutoff and with opposite finite differences, 12 hops' r²SCAN prefactors moved by 0.08 of a decade (root mean square; 20%), but the harmonic approximation itself wasn't tested. Converged again in cells eight times as large, in r²SCAN at the lower cutoff, 61 barriers moved by 0.10 eV (root mean square; 12% of their mean), and most where the defect rearranges the film widely. Nine more had saddles whose filled level lay over r²SCAN's conduction edge or within 0.3 eV of it, and at least four of those ionised. Even with their electrons kept at the defect, the nine fell by 25% on average (17% in HSE06 at those structures), and two by over 75%. At the same structures, 31 r²SCAN barriers differed in VASP by 0.05 eV (root mean square; 6%). Against the RPA at the same structures, 36 barriers of defects with H were on average 12% lower in r²SCAN, and 7 to 8% in HSE06 and DD-PBE0, while HISS's scattered by 12%. For 24 of bare vacancies, the root mean square difference was 5% in HSE06 and DD-PBE0, 10% in r²SCAN and 14% in HISS.", "lab_check": "We found no measured barrier or rate that is known to be this defect's, so these values are unchecked. Models of films' anneals and transistors' drift that were built on like calculations have missed their tests against measurements.", "cell": {"atoms": "Ga24 Zn48 O84", "side_Å": 12.62, "film's_density_g/cm³": 5.14}, "site": "cell 7, site 93, an O that was chosen beside its cell's widest void", "charges": [{"charge": "0", "start": {"hydrogen_is": "H₂", "hydrogen": [{"nearest_O_Å": 2.366, "other_H_Å": 0.752, "Bader_charge_e": 0.06}, {"nearest_O_Å": 2.47, "other_H_Å": 0.752, "Bader_charge_e": -0.07}]}, "search": "33 relaxations at neighbouring places, 34 NEBs and 37 saddles", "hops": [{"hop": "from H₂ to one H on metal and a hydroxyl", "saddles_on_the_way": 1, "H_moves_Å": [1.7, 0.89], "film's_change": {"furthest_move": "Zn by 0.59 Å", "move_over_0.5_Å": "1 Zn and 1 O", "bonds_broken": "1 Zn–O"}, "saddle": {"its_unstable_mode_moves_most": "H", "hydrogen": [{"nearest_O_Å": 1.358, "next_O_Å": 2.79, "between_those_O_Å": 2.94, "nearest_O's_metals": "Ga at 1.84 Å (4 O), Ga at 1.85 Å (4 O)", "its_metals": "Zn at 1.94 Å (3 O)", "other_H_Å": 0.92, "Bader_charge_e": 0.36}, {"nearest_O_Å": 2.274, "its_metals": "Zn at 1.73 Å (3 O)", "other_H_Å": 0.92, "Bader_charge_e": -0.33}], "atoms_within_3.5_Å_of_the_moving_H_xyz": "H 0.00 0.00 0.00; H 0.39 0.20 0.81; O -0.43 -0.32 -1.25; Zn 1.65 -0.93 0.41; Ga 0.17 1.12 -2.24; Ga -2.17 -0.92 -1.29; O 0.17 2.55 -1.12; O -2.43 1.57 0.58; O 1.06 -2.62 1.22; O 2.93 -0.54 -0.96; O -3.02 -1.14 0.33; O 2.70 -0.66 2.09", "imaginary_wavenumber_cm⁻¹": 629}, "end": {"hydrogen_is": "one H on metal and a hydroxyl", "hydrogen": [{"nearest_O_Å": 1.008, "next_O_Å": 2.79, "between_those_O_Å": 2.94, "nearest_O's_metals": "Ga at 1.89 Å (4 O), Ga at 1.90 Å (4 O)", "other_H_Å": 1.41, "Bader_charge_e": 0.58}, {"nearest_O_Å": 2.399, "its_metals": "Zn at 1.58 Å (3 O)", "other_H_Å": 1.41, "Bader_charge_e": -0.42}]}, "end_over_the_start_eV": {"r²SCAN": 0.43, "HSE06": 0.39, "DD-PBE0": 0.38, "HISS": 0.4, "HSE06, relaxed": 0.4}, "barrier_eV": {"r²SCAN": 0.68, "HSE06": 0.66, "DD-PBE0": 0.66, "HISS": 0.68, "HSE06, relaxed": 0.67}, "barrier's_range_across_methods": {"eV": 0.02, "percent_of_their_mean": 3}, "zero-point_change_eV": 0.02, "rates": {"100 °C": {"prefactor_THz": 2.7, "log10_of_the_rate_per_second": {"r²SCAN": 3.2, "HSE06": 3.5, "DD-PBE0": 3.5, "HISS": 3.3, "HSE06, relaxed": 3.3}, "range_in_decades": 0.3, "H's_rate_over_D's": 2.0}, "250 °C": {"prefactor_THz": 2.0, "log10_of_the_rate_per_second": {"r²SCAN": 5.8, "HSE06": 5.9, "DD-PBE0": 5.9, "HISS": 5.8, "HSE06, relaxed": 5.8}, "range_in_decades": 0.2, "H's_rate_over_D's": 1.9}, "400 °C": {"prefactor_THz": 1.6, "log10_of_the_rate_per_second": {"r²SCAN": 7.1, "HSE06": 7.2, "DD-PBE0": 7.3, "HISS": 7.1, "HSE06, relaxed": 7.2}, "range_in_decades": 0.1, "H's_rate_over_D's": 1.8}}}, {"hop": "from H₂ to one H on metal and a hydroxyl", "saddles_on_the_way": 1, "H_moves_Å": [1.44, 0.87], "film's_change": {"furthest_move": "Zn by 0.82 Å", "move_over_0.5_Å": "2 Zn and 1 O", "bonds_broken": "2 Zn–O", "bonds_made": "1 Zn–O"}, "saddle": {"its_unstable_mode_moves_most": "H", "hydrogen": [{"nearest_O_Å": 1.219, "next_O_Å": 2.71, "between_those_O_Å": 3.43, "nearest_O's_metals": "Zn at 1.91 Å (4 O), Zn at 1.98 Å (4 O), Zn at 2.00 Å (4 O)", "other_H_Å": 1.07, "Bader_charge_e": 0.44}, {"nearest_O_Å": 2.282, "its_metals": "Zn at 1.91 Å (4 O)", "other_H_Å": 1.07, "Bader_charge_e": -0.43}], "atoms_within_3.5_Å_of_the_moving_H_xyz": "H 0.00 0.00 0.00; H 0.91 -0.49 0.29; O -1.06 0.58 -0.15; Zn -0.76 2.12 0.95; Zn -2.31 -0.65 0.77; O 0.93 -1.36 -2.15; O -1.76 -2.02 -0.52; Zn 2.22 -1.58 -0.55; O 1.26 1.63 -1.97; Ga -0.85 -1.86 -2.12; Zn -2.18 0.94 -1.77; O 0.36 1.73 2.42; O -1.34 -1.06 2.56; Zn 0.36 -0.09 3.06; Ga 1.34 0.19 -3.07", "imaginary_wavenumber_cm⁻¹": 1069}, "end": {"hydrogen_is": "one H on metal and a hydroxyl", "hydrogen": [{"nearest_O_Å": 0.973, "next_O_Å": 2.51, "between_those_O_Å": 3.39, "nearest_O's_metals": "Zn at 1.96 Å (4 O), Zn at 2.05 Å (4 O), Zn at 2.07 Å (4 O)", "other_H_Å": 2.764, "Bader_charge_e": 0.6}, {"nearest_O_Å": 2.552, "its_metals": "Zn at 1.59 Å (4 O), Zn at 1.78 Å (3 O)", "other_H_Å": 2.764, "Bader_charge_e": -0.39}]}, "end_over_the_start_eV": {"r²SCAN": -0.24, "HSE06": -0.25, "DD-PBE0": -0.23, "HISS": -0.2, "HSE06, relaxed": -0.25}, "barrier_eV": {"r²SCAN": 0.73, "HSE06": 0.75, "DD-PBE0": 0.8, "HISS": 0.91, "HSE06, relaxed": 0.76}, "barrier's_range_across_methods": {"eV": 0.19, "percent_of_their_mean": 24}, "zero-point_change_eV": -0.08, "rates": {"100 °C": {"prefactor_THz": 40.0, "log10_of_the_rate_per_second": {"r²SCAN": 3.8, "HSE06": 3.5, "DD-PBE0": 2.9, "HISS": 1.3, "HSE06, relaxed": 3.4}, "range_in_decades": 2.5, "H's_rate_over_D's": 4.5}, "250 °C": {"prefactor_THz": 11.0, "log10_of_the_rate_per_second": {"r²SCAN": 6.0, "HSE06": 5.8, "DD-PBE0": 5.4, "HISS": 4.2, "HSE06, relaxed": 5.7}, "range_in_decades": 1.8, "H's_rate_over_D's": 3.1}, "400 °C": {"prefactor_THz": 5.3, "log10_of_the_rate_per_second": {"r²SCAN": 7.3, "HSE06": 7.1, "DD-PBE0": 6.8, "HISS": 5.9, "HSE06, relaxed": 7.0}, "range_in_decades": 1.4, "H's_rate_over_D's": 2.5}}}, {"hop": "H₂ moves to another place", "saddles_on_the_way": 1, "H_moves_Å": [4.41, 3.7], "film's_change": {"furthest_move": "O by 0.14 Å"}, "saddle": {"its_unstable_mode_moves_most": "H", "hydrogen": [{"nearest_O_Å": 2.129, "its_metals": "Zn at 1.93 Å (3 O), Zn at 2.16 Å (4 O)", "other_H_Å": 0.753, "Bader_charge_e": -0.03}, {"nearest_O_Å": 2.274, "its_metals": "Zn at 1.98 Å (3 O)", "other_H_Å": 0.753, "Bader_charge_e": 0.03}], "atoms_within_3.5_Å_of_the_moving_H_xyz": "H 0.00 0.00 0.00; H -0.05 0.18 -0.73; Zn -1.94 0.24 -0.32; O 2.00 -0.83 0.70; Zn 2.05 -0.21 -1.07; O -0.44 -2.34 -0.21; O -1.87 -0.13 1.56; O 1.36 1.54 -1.56; Ga 0.84 -2.20 1.09; O -1.62 1.89 -1.20; Zn -0.44 0.25 2.87; Ga 0.00 2.72 -1.13; O 0.09 -1.80 2.73; O 1.67 -1.47 -2.50; O 0.73 1.72 2.78; Zn 0.79 -2.95 -1.57", "imaginary_wavenumber_cm⁻¹": 252}, "end": {"hydrogen_is": "H₂", "hydrogen": [{"nearest_O_Å": 2.058, "other_H_Å": 0.747, "Bader_charge_e": 0.08}, {"nearest_O_Å": 2.383, "its_metals": "Zn at 2.18 Å (4 O)", "other_H_Å": 0.747, "Bader_charge_e": -0.1}]}, "end_over_the_start_eV": {"r²SCAN": 0.52, "HSE06": 0.52, "DD-PBE0": 0.51, "HISS": 0.5, "HSE06, relaxed": 0.52}, "barrier_eV": {"r²SCAN": 0.99, "HSE06": 1.0, "DD-PBE0": 0.98, "HISS": 0.95, "HSE06, relaxed": 1.01}, "barrier's_range_across_methods": {"eV": 0.05, "percent_of_their_mean": 5}, "zero-point_change_eV": 0.06, "rates": {"100 °C": {"prefactor_THz": 0.93, "log10_of_the_rate_per_second": {"r²SCAN": -1.4, "HSE06": -1.5, "DD-PBE0": -1.3, "HISS": -0.9, "HSE06, relaxed": -1.6}, "range_in_decades": 0.7, "H's_rate_over_D's": 1.0}, "250 °C": {"prefactor_THz": 1.3, "log10_of_the_rate_per_second": {"r²SCAN": 2.6, "HSE06": 2.5, "DD-PBE0": 2.7, "HISS": 2.9, "HSE06, relaxed": 2.4}, "range_in_decades": 0.5, "H's_rate_over_D's": 1.2}, "400 °C": {"prefactor_THz": 1.6, "log10_of_the_rate_per_second": {"r²SCAN": 4.8, "HSE06": 4.7, "DD-PBE0": 4.9, "HISS": 5.1, "HSE06, relaxed": 4.7}, "range_in_decades": 0.4, "H's_rate_over_D's": 1.3}}}]}], "note_on_the_runs": "A run of rough relaxations has up to four, with the time of all and the steps of the longest.", "run_times": ["rough r²SCAN relaxations of a search, in our DFT code, 9 runs (158 atoms): 251 to 1,665 s each on 4 vCPUs (AMD EPYC, Intel Xeon).", "rough r²SCAN bands, with their saddles and descents, in our DFT code, 34 runs (158 atoms): 233 to 7,913 s each on 4 vCPUs (AMD EPYC, Intel Xeon).", "r²SCAN saddle search and single point, in our DFT code, 3 runs (158 atoms): 165 to 202 s each on 8 vCPUs (AMD EPYC).", "single points in HSE06, DD-PBE0, HISS, with the search for lower states, in our DFT code, 6 runs (158 atoms): 38 to 56 s each on one H100.", "HSE06 saddle search and single point, in our DFT code, 3 runs (158 atoms): 24 to 39 s each on one H100.", "r²SCAN relaxation and single point, in our DFT code, 3 runs (158 atoms): 166 to 469 s each on 8 vCPUs (AMD EPYC, Intel Xeon).", "HSE06 relaxation and single point, in our DFT code, 3 runs (158 atoms): 22 to 28 s each on one H100.", "the whole cell's rough r²SCAN force constants, by finite differences, in our DFT code, 4 runs (158 atoms): 172 to 196 s each on one H100."]}